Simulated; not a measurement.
{"formula": "Ra2CmSbO6", "space_group": "Fm-3m", "property": "Bader charges", "method": {"name": "r²SCAN, with Bader's analysis of the density", "program": "our DFT code", "known_error": "In our tests on over 100 crystals, our DFT code's and VASP's mean charges of an element differed by 0.01 e in the median, and by about 0.3 e at most, in perchlorates, where our DFT code's match a calculation with all the electrons."}, "notes": ["A Bader charge is not an oxidation state: in a salt it's usually smaller, and in an alloy it also counts how the atoms share the space.", "Our own script averages the atoms' charges, and gives any maximum of the density on a bond between two like atoms of a non-metal or metalloid to those atoms.", "The values leave out spin–orbit coupling.", "The remaining notes are on the crystal's structure and ground state.", "Nearly all the compounds of Cm and Ra from which the hull is built are copies of like elements' compounds, so a missing competing phase is likelier than usual.", "The gap in r²SCAN is typically 20 to 30% too narrow, by our tests.", "With spin–orbit coupling a gap in r²SCAN is usually too narrow, so it needn't be nearer the real one than the gap without.", "r²SCAN can choose the wrong magnetic order, or give one to a crystal that really has none."], "values": {"mean_charges_e": {"Ra": 1.62, "Cm": 2.08, "Sb": 3.01, "O": -1.39}, "mean_basin_volumes_Å3": {"Ra": 26.0, "Cm": 16.3, "Sb": 9.0, "O": 14.0}}, "structure": {"cell": {"a": 8.645}, "sites": [["Ra", "8c", 0.25, 0.25, 0.25], ["Cm", "4a", 0, 0, 0], ["Sb", "4b", 0.5, 0.5, 0.5], ["O", "24e", 0.2681, 0, 0]], "relaxed_in": "r²SCAN", "starting_structure": "a guess, made by putting other elements into another crystal's structure, with its cell estimated from like compounds, by learned potentials and a fit to DFT's volumes"}, "ground_state": {"method": "r²SCAN", "program": "our DFT code", "energy_above_hull_meV_per_atom": 0, "magnetic_order": "antiferromagnetic"}, "notes_on_the_results": {"notes": ["The remaining notes are on the crystal's structure and ground state.", "The crystal's relaxation began in space group R-3 with 10 atoms in the primitive cell, and ended within 0.03 Å of the higher symmetry of space group Fm-3m."]}, "run_times": {"this_property": ["Our DFT code, r²SCAN single point with Bader charges (20 atoms, 108 k-points, spin-polarised): 20 s on 16 vCPUs (AMD EPYC)."]}}